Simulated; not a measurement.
{"reaction": "SiH3N(CH3)2 + HCOOH → SiH2(N(CH3)2)(OCHO) + H2", "what": "Protolysis in the gas: the HCOO of HCOOH takes the place of H on Si, and that leaves with its H.", "about": "One reaction of two uncharged molecules in the gas. The first is a precursor for atomic layer or chemical vapour deposition, a fragment of one or the product of its earlier exchanges, and the other a co-reactant, etchant, by-product or radical that it may meet. Such reactions run where doses overlap, and are only analogues of those on a surface. The reaction was listed by rule, so the same pair may react faster in another way, and its molecules may never have been made. Each is taken as a monomer, though some, such as BH3 and many of Al's, dimerise. Formulas show which atoms are joined, and no multiple bonds.", "method": {"program": "PySCF 2.15.1, in Gaussian basis sets with density fitting. Elements beyond Kr have scalar-relativistic core potentials, and lighter ones no relativity.", "search": "The learned potential OrbMol-v2 searched each molecule's shapes, conformers and spins. It sought the path from random guesses with the bonds half made, and by drawing the free molecules together, and followed each saddle down on both sides. Isomers of one complex are taken to interconvert freely.", "structures": "The lowest few forms of each molecule and the lowest path's saddles were relaxed in ωB97X-D3(BJ), in def2-TZVP with def2-SVP on C and H. So were that path's intermediates, and the reactants' complex and the deepest one where the potential binds them by over 34 kJ/mol, in one whole spin. That functional also gave the harmonic vibrations (by finite differences), the dipoles, the Mayer bond orders and the Hirshfeld charges, whose free atoms are spherical, spin-restricted Hartree–Fock ones.", "energies": "Single points on those structures in def2-TZVPD, with no counterpoise correction. ωB97M-V is the main method, and each molecule has the spin that is lowest in it. Open shells are unrestricted, and so is a singlet saddle, pair's complex or molecule with a partly filled d shell, where ωB97X-D3(BJ) finds that lower. Those states were tested for stability only in that functional, from which the others start. The d⁰ molecules of Cr, Ru and Os were tested too, unless a doubt says otherwise, but are taken as open shells only where all four functionals prefer that by 8 kJ/mol or more, since exact exchange favours it. Other singlet molecules are restricted and untested. r²SCAN has no exact exchange, and usually puts barriers too low. Spin–orbit coupling is left out, but for the levels of free O, OH and halogen atoms, which are from separate first-order PBE0 runs in our DFT code.", "CCSD(T)": "On restricted Hartree–Fock orbitals with a frozen core, in def2-TZVPP, plus MP2's change on going to def2-QZVPP. It isn't extrapolated to a complete basis. Transition metals' outer s and p shells, and the d shells of Ga to Br and In to I, are correlated in these valence bases with no counterpoise correction, which overbinds their saddles and complexes (by up to 26 kJ/mol, or 39%, in a few tests in MP2).", "thermal_terms": "Ideal gases at 1 bar, of rigid rotors with unscaled harmonic vibrations, each in one conformer. The entropy of modes under about 100 cm⁻¹ is damped by Grimme's formula. All the methods share these terms.", "rates": "Transition-state theory from the free reactants over each saddle, with Eckart's tunnelling. That is in series with their meeting, as hard spheres 5 Å across, and with the products' parting, by detailed balance with such a meeting (or for a single product, with its falling apart at kT/h). They're forward rates, in the limit of high pressure, with any complex in a steady state. An error of 10 kJ/mol changes one eightfold at 300 °C. The shared entropies' error can be tenfold too, and isn't in the spread."}, "known_errors": ["Against measurements on small molecules, ωB97M-V missed three of our five marks. Its reaction enthalpies are off by 7 kJ/mol on average (8%) in 27 cases with no transition metal, which passed, and by 20 (24%) in 14 with one, which missed. Its 16 rates of abstraction are off threefold on average, which passed. Its 12 other rates are off twentyfold, and their changes between like cases by 106%, which missed. The worst are its only two of transition metals: Ti(NMe2)4 with NH3 is ten million times too slow, for no known reason, and Fe(CO)4 with H2, which changes spin, 20,000 times too fast. Its 20 activation energies are off by 7 kJ/mol (42%), which missed. In that order CCSD(T), which lacks that Ti case, is off by 6%, 16%, elevenfold, eightfold and 21%. Four more cases have no calculated rate. Nearly all the rates are of silanes and germanes, and none is of Mo, W, Ru, Rh or Ir, nor of an exchange between centres, a silylation, an addition to an oxo or a transfer of O.", "In 47 random cases with a rate, most of them small, a separate search from other random starts gave one over ten times higher in 1 (2%), by 300,000 times, and over ten times lower in 2.", "DFT refines only the potential's lowest saddle for a stage, unless that fails. "], "molecules": {"SiH3N(CH3)2": {"spin": "singlet", "reacting_bonds": ["Si–H 1.49 Å, order 0.95"], "charges_e": ["Si +0.34"], "dipole_D": 1.06, "symmetry_number": 1}, "HCOOH": {"spin": "singlet", "reacting_bonds": ["H–O 0.97 Å, order 0.95"], "dipole_D": 1.52, "symmetry_number": 1}, "SiH2(N(CH3)2)(OCHO)": {"spin": "singlet", "reacting_bonds": ["Si–O 1.71 Å, order 0.92; summed over that group's 2 donor atoms, 0.99"], "charges_e": ["Si +0.42"], "dipole_D": 1.55, "symmetry_number": 1}, "H2": {"spin": "singlet", "reacting_bonds": ["H–H 0.76 Å, order 1.00"], "dipole_D": 0.0, "symmetry_number": 2}}, "reaction_enthalpy_at_298_K_kJ_mol": {"ωB97M-V": -101.3, "PW6B95-D3(BJ)": -100.3, "PBE0-D3(BJ)": -91.9, "r²SCAN-D4": -103.0, "CCSD(T)": -102.3, "range": "11.1 kJ/mol, 11% of their mean size", "signs": "agree"}, "of_which_zero_point_kJ_mol": -15.6, "reaction_entropy_at_298_K_J_mol_K": -51.9, "ωB97M-V_reaction_free_energy_at_1_bar_kJ_mol": {"100 °C": -81.7, "200 °C": -76.5, "300 °C": -71.6, "400 °C": -67.0}, "paths": [{"whole_spin": "singlet", "tries": 176, "path": "The lowest found. A lower one may exist.", "stages": [{"saddle_between": "the reactants' complex and the products' complex, by descents on the potential, whose saddle is like this one", "imaginary_mode_cm-1": "762i", "enthalpy_over_the_free_reactants_at_298_K_kJ_mol": {"ωB97M-V": 82.7, "PW6B95-D3(BJ)": 78.3, "PBE0-D3(BJ)": 70.4, "r²SCAN-D4": 59.4, "CCSD(T)": 89.9, "range": "30.5 kJ/mol, 40% of their mean size", "signs": "agree"}, "of_which_zero_point_kJ_mol": -3.4, "entropy_at_298_K_J_mol_K": -178.9, "parting": ["Si–H 1.75 Å, order 0.42", "H–O 1.33 Å, order 0.32"], "forming": ["Si–O 1.93 Å, order 0.60; summed over that group's 2 donor atoms, 0.64", "H–H 0.94 Å, order 0.52"], "other_bonds_between_the_two": ["Si–H 2.20 Å, order 0.14"], "charge_on_the_first_reactants_atoms_e": 0.07, "structure_Å": "C 0.00 0.00 0.00; H -0.03 0.94 0.59; H -0.13 -0.84 0.69; H 1.01 -0.08 -0.44; N -1.02 -0.04 -1.03; C -0.85 1.00 -2.03; H 0.13 0.89 -2.54; H -1.64 0.94 -2.79; H -0.87 2.02 -1.59; Si -2.61 -0.59 -0.60; H -2.59 0.74 0.54; H -2.29 -1.81 0.16; H -3.22 -0.51 -1.94; O -4.44 -0.78 -0.02; C -4.85 -0.50 1.15; H -5.90 -0.76 1.39; O -4.15 0.06 2.03; H -3.14 0.47 1.25"}], "lowest_complexes_found": [{"what": "the reactants' complex", "enthalpy_over_the_free_reactants_at_298_K_kJ_mol": {"ωB97M-V": -36.6, "PW6B95-D3(BJ)": -31.6, "PBE0-D3(BJ)": -39.3, "r²SCAN-D4": -40.9, "range": "9.3 kJ/mol, 25% of their mean size", "signs": "agree"}, "entropy_at_298_K_J_mol_K": -158.2, "parting": ["Si–H 1.48 Å, order 0.96", "H–O 1.02 Å, order 0.88"], "forming": ["Si–O 3.17 Å, order 0.04", "H–H 3.17 Å, order 0.00"], "other_bonds_between_the_two": ["N–H 1.70 Å, order 0.12"], "charge_on_the_first_reactants_atoms_e": 0.11}]}], "rates": {"°C": [100, 200, 300, 400], "log10_rate_constant_cm3_per_molecule_and_s": {"ωB97M-V": [-27.2, -24.7, -23.0, -21.8], "PW6B95-D3(BJ)": [-26.6, -24.2, -22.6, -21.5], "PBE0-D3(BJ)": [-25.5, -23.3, -21.9, -20.8], "r²SCAN-D4": [-24.0, -22.1, -20.9, -20.0], "CCSD(T)": [-28.2, -25.5, -23.7, -22.4], "range": [4.2, 3.4, 2.8, 2.4]}, "ωB97M-V_log10_chance_per_collision": [-17.8, -15.4, -13.7, -12.5], "ωB97M-V_limited_at_300_°C_by": "a saddle", "ωB97M-V_tunnelling_factor_at_the_highest_saddle": [1.5, 1.3, 1.2, 1.1]}, "run_times": ["search over shapes, conformers and spins, with the learned potential OrbMol-v2, 4 runs (2 to 16 atoms): 12 to 90 s each on 4 vCPUs (AMD EPYC, Intel Xeon).", "ωB97X-D3(BJ) relaxations and vibrations, and single points in four functionals, in PySCF, 3 runs (2 to 13 atoms): 8 to 245 s each on 4 vCPUs (AMD EPYC).", "ωB97X-D3(BJ) relaxations and vibrations, and single points in four functionals, in PySCF (16 atoms): 593 s on 8 vCPUs (AMD EPYC).", "search for a reaction's path, with the learned potential OrbMol-v2, 2 runs (18 atoms): 602 to 723 s each on 16 vCPUs (AMD EPYC).", "ωB97X-D3(BJ) saddle search and vibrations, and single points in four functionals, in PySCF (18 atoms): 858 s on 8 vCPUs (AMD EPYC).", "ωB97X-D3(BJ) relaxation of a complex, its vibrations, and single points in four functionals, in PySCF (18 atoms): 754 s on 8 vCPUs (AMD EPYC).", "CCSD(T) in a triple-zeta basis, and MP2 in that and a quadruple-zeta one, in PySCF, 2 runs (16 to 18 atoms): 1,594 to 2,182 s each on 16 vCPUs (AMD EPYC).", "CCSD(T) in a triple-zeta basis, and MP2 in that and a quadruple-zeta one, in PySCF (13 atoms): 349 s on 8 vCPUs (AMD EPYC).", "CCSD(T) in a triple-zeta basis, and MP2 in that and a quadruple-zeta one, in PySCF, 2 runs (2 to 5 atoms): 4 to 26 s each on 4 vCPUs (AMD EPYC)."]}